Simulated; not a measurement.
{"formula": "Sr7Y6SF30", "space_group": "R-3", "property": "effective masses", "method": {"name": "r²SCAN without spin–orbit coupling or phonons, as the bare bands' conductivity masses, averaged over each edge's carriers at 300 K", "program": "The DFT code and BoltzTraP2 26.3.1"}, "notes": ["A carrier's mass is the harmonic mean over directions.", "The distance to the next band is the least at one k-point, among the states within 0.1 eV of the edge.", "A density-of-states mass gives the effective density of states at 300 K, and can lie under the conductivity mass where a band isn't parabolic.", "Values are capped at 50 mₑ. A heavier mass is only rough, and the interpolation's noise can make it far too light.", "Coordinates of k are in the reciprocal axes of the conventional cell.", "The remaining notes are on the crystal's structure and ground state.", "The gap of a halide in r²SCAN is typically 25 to 35% too narrow, by our tests."], "caution": "Some of these results are doubtful; see the notes after them.", "structure": {"cell": {"a": 14.441, "c": 9.834}, "sites": [["Sr", "3a", 0, 0, 0], ["Sr", "18f", 0.0116, 0.4353, 0.6718], ["Y", "18f", 0.052, 0.8684, 0.3268], ["S", "3b", 0, 0, 0.5], ["F", "18f", 0.0235, 0.4426, 0.9242], ["F", "18f", 0.0286, 0.4263, 0.4212], ["F", "18f", 0.0393, 0.9002, 0.7514], ["F", "18f", 0.051, 0.8655, 0.0875], ["F", "18f", 0.057, 0.2305, 0.5029]], "relaxed_in": "r²SCAN", "starting_structure": "a guess, made by putting other elements into another crystal's structure, and relaxing or resizing it with learned potentials"}, "values": {"electron_mass_mₑ": 25, "electron_masses_by_direction_mₑ": {"in the ab plane": 19, "along c": "over 50"}, "electron_density_of_states_mass_mₑ": 19, "effective_density_of_conduction_states_at_300_K_per_cm3": 2e+21, "conduction_bottom_at": "zone-boundary point k = (0.5, 0, 0.5)", "distance_to_the_next_conduction_band_eV": 0.0, "hole_mass_mₑ": "over 50", "hole_masses_by_direction_mₑ": {"in the ab plane": "over 50", "along c": "over 50"}, "hole_density_of_states_mass_mₑ": 26, "effective_density_of_valence_states_at_300_K_per_cm3": 3.3e+21, "valence_top_at": "zone-boundary point k = (0.5, 0, 0.5)", "distance_to_the_next_valence_band_eV": 0.0}, "ground_state": {"method": "r²SCAN", "program": "dft", "energy_above_hull_meV_per_atom": 0, "magnetic_order": "none"}, "notes_on_the_results": {"notes": ["Electrons, whose edge lies at the zone-boundary point k = (0.5, 0, 0.5): 19.4 mₑ in the ab plane and 57 along c, with a harmonic mean of 24.8. Their density-of-states mass, with all bands and valleys, is 18.8 mₑ. At the edge's own wavevector, the next band lies 0.04 eV higher. Among the states within 0.1 eV of the edge, that vertical distance falls to zero.", "Holes, whose edge lies at the zone-boundary point k = (0.5, 0, 0.5): 57 mₑ in the ab plane and 140 along c, with a harmonic mean of 71. Their density-of-states mass, with all bands and valleys, is 25.8 mₑ. At the edge's own wavevector, the next band lies 0.02 eV lower. Among the states within 0.1 eV of the edge, that vertical distance falls to zero.", "HSE06 puts the conduction bottom at Γ, so the electrons' masses may differ from these.", "HSE06 puts the valence top at Γ, so the holes' masses may differ from these.", "The remaining notes are on the crystal's structure and ground state.", "The crystal's relaxation began in space group R3 with 44 atoms in the primitive cell, and ended within 0.03 Å of the higher symmetry of space group R-3."], "on_the_method": {"known_error": "We have no test on bands as narrow as its electrons' and holes', whose masses depend strongly on the functional, and whose real carriers often hop as small polarons."}}, "run_times": {"this_property": ["r²SCAN single point with band energies, 5 runs (44 atoms, 3×3×3 k-mesh): from 33 s (bands at 27 k-points) to 4.8 min (bands at 320 k-points) on 16 vCPUs, summing to 13 min.", "BoltzTraP2, band interpolation and Boltzmann transport (44 atoms, 7 bands, 146 irreducible k-points): 3 s on 4 vCPUs (AMD EPYC).", "Together these used 3.6 vCPU-hours."]}}